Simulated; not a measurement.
{"material": "Fm-3m ZrC(100) on Fm-3m MnSe(100)", "family": "metals on semiconductors and insulators", "design": {"substrate": "MnSe", "film": "ZrC", "fit": 1}, "method": "One abrupt interface between two stoichiometric slabs in vacuum, at 0 K, with the film strained to the substrate. Indices are on the axes of each space group's standard setting. Each crystal was relaxed beforehand in r²SCAN+rVV10 in VASP. The learned potential PET-MAD ranked its faces and endings, and with D3 chose the arrangement, and but for magnetic metals and some other magnets set the film's thinning and inner displacements and each slab's far face, which DFT holds as they are. r²SCAN+rVV10 in our DFT code (PAW, 480 eV, dipole correction) relaxed up to 6 Å on each side of the interface, and the same atoms of each slab alone, for up to three pairs of endings. The values are those of the pair with the highest work of separation less the cost of its two cuts, which is the potential's less what the bare slabs gain in DFT. Band edges are those of the unstrained bulk crystals in HSE06, plus any spin–orbit shift from r²SCAN in VASP, lined up by the atoms' potentials in each slab's middle, and followed to the interface along any field there.", "check_against_measurements": {"summary": "The barriers were compared with published measurements on 249 pairs, whatever face was measured and with a pair's two barriers related by its measured gap, and were 0.45 eV off for electrons and 0.53 for holes (root mean square), with the largest misses on wide gaps. Their differences between two substrates under one metal beat predicting none, though for electrons only narrowly without the gaps of over 5 eV, but those between two metals on one substrate didn't: they were 0.44 eV off against 0.38, though 70% of those measured at 0.2 eV or more had the right sign. The works were compared with those of 62 pairs, mostly from liquid drops on ceramics or glass and then raised by 28% (the median by which the solid metals' calculated surface energies exceed their liquids' measured surface tensions), and were 0.76 J/m² too high on average, most of all on nitrides, SiC and diamond, and their differences were worse than predicting none (1.04 against 0.54 J/m²). The dipole is unchecked. Where two metals' barriers were calculated to differ by 0.65 eV or more, the measured difference was typically a third of that, so a ranking of metals is the calculation's, and may not hold in real contacts. The 25 electron barriers that were calculated at 0.6 eV or less, with 1.5 eV or more for holes, were 0.5 eV too low on average. About a fifth of the library was added after this comparison: most of its magnets, ordered alloys and semimetals, every crystal of over 24 atoms, and those with Pr, Nd or a noble gas. Eleven electron barriers with those metals, seven of them Cr's, were then 0.77 eV off, or 0.43 without Cr on BN, which was 2.2 eV too low. Three more were stopped unfinished.", "properties": {"electron barrier": {"bar": "missed, with an error in a change of substrate of 0.63 eV, against a bar of 0.40 and 1.31 for predicting no change", "least_change_taken_as_resolved": "0.65 eV"}, "hole barrier": {"bar": "missed, with an error in a change of substrate of 0.80 eV, against a bar of 0.40 and 1.71 for predicting no change", "least_change_taken_as_resolved": "0.8 eV"}}, "failed": {"a barrier's change between two metals on one substrate": "an error of 0.44 eV, against a bar of 0.40 and 0.38 for predicting no change", "work of separation": "an error in a change of 1.04 J/m², against a bar of 0.45 and 0.54 for predicting no change"}}, "warnings": ["HSE06 can miss a magnet's gap by over 1 eV. It makes those of iron(III)'s and chromium(III)'s oxides too wide, and those of manganese(II)'s compounds too narrow.", "Nothing tests how far the two crystals would react in time, or whether this interface could be grown. Other faces, endings or oxygen contents can give very different values."], "caution": "Some of these results are doubtful; see the notes after them.", "substrate": {"formula": "MnSe", "space_group": "Fm-3m", "lattice_lengths_A": [5.398, 5.398, 5.398], "face": "(100)", "cells_in_the_ending": 1, "outer_planes_before_relaxing": "Mn₂Se₂, Mn₂Se₂ at 2.7 Å", "on_the_relaxed_bare_face": "each element's outermost atom lies at a depth of 0.0 Å for Se and 0.3 Å for Mn", "space_group_note": "The group is that without the spins. The cell was relaxed in a magnetic order of lower symmetry.", "hse06_gap_eV": 2.2, "r2scan_rvv10_gap_without_spin_orbit_coupling_eV": 1.45, "spin_orbit_coupling_included": true, "bare_ionisation_energy_eV": 4.96, "bare_electron_affinity_eV": 2.76}, "film": {"formula": "ZrC", "space_group": "Fm-3m", "lattice_lengths_A": [4.705, 4.705, 4.705], "face": "(100)", "cells_in_the_ending": 1, "outer_planes_before_relaxing": "ZrC, ZrC at 2.4 Å", "on_the_relaxed_bare_face": "each element's outermost atom lies at a depth of 0.0 Å for C and 0.0 Å for Zr", "note": "The lattice lengths are the unstrained crystal's, and the bare levels the strained film's.", "bare_work_function_eV": 4.14}, "fit": "5 cells of ZrC(100) on 2 of MnSe(100), with [031] along [01-1], in 58.3 Å² and 122 atoms; the film is strained by +2.7% and +2.6% in the plane and −0.9% along its normal", "values": {"electron_barrier_eV": 1.76, "hole_barrier_eV": 0.43, "work_of_separation_J_per_m2": 0.83, "shortest_distance_across_A": 2.11, "interface_dipole_eV": -0.38}, "standard_errors": {}, "definitions": {"electron_barrier_eV": "The substrate's conduction edge less the Fermi level.", "hole_barrier_eV": "The Fermi level less the substrate's valence edge.", "work_of_separation_J_per_m2": "The energy to part the interface into two relaxed slabs, with the film still strained.", "shortest_distance_across_A": "The shortest distance between an atom of the substrate and one of the film.", "interface_dipole_eV": "How far joining raises the film's levels against the substrate's, from where a common vacuum level puts them."}, "search": ["the learned potential PET-MAD, with D3's dispersion, relaxed 32 placings, and has a work of separation of 0.79 J/m² for this one", "MnSe ends, before relaxing and in one cell of its face, in Mn₂Se₂, Mn₂Se₂ at 2.7 Å", "ZrC ends, before relaxing and in one cell of its face, in ZrC, ZrC at 2.4 Å", "the potential has no spin, and was given Mg in place of Mn"], "other_endings": [], "bonding": "shortest distance across 2.11 Å (C–Mn, the film's atom first); contacts within 1.17 times their covalent radii and 0.7 Å of both atoms' shortest: C–Mn 1.7 per nm² at 2.11 Å, Zr–Se 6.9 per nm² at 3.17–3.18 Å, Zr–Mn 8.6 per nm² at 3.40–3.63 Å", "magnetism": ["bulk MnSe is antiferromagnetic, with 4.4 µB on Mn, which came lowest from 3 collinear starts in VASP's r²SCAN before it was relaxed, by 59 meV for each magnetic atom; longer and non-collinear orders weren't tried, and the real crystal's may differ", "in our DFT code's spheres, which differ from VASP's, its magnetic atoms nearest the interface have 3.9 to 4.3 µB on Mn, against 4.3 µB on Mn at the bare face; inside the slab they have 4.4 µB on Mn", "MnSe's cells are counted as magnetic ones, and its slab's moments needn't cancel", "MnSe's spin–orbit shifts are for one arbitrary direction of its spins", "with spins started as in the bulk, the joined cell has 0.3 µB, and its parts 0.0"], "moments_of_the_structures_atoms_bohr_magnetons": [4.36, 0.02, -4.36, -0.02, 4.38, -0.01, -4.38, 0.01, 4.36, 0.0, -4.36, -0.0, 4.35, -0.0, -4.35, 0.0, 4.35, -0.0, -4.35, -0.0, 4.35, -0.0, -4.35, -0.0, 4.36, 0.0, -4.35, 0.0, 4.35, 0.01, -4.34, 0.01, 4.26, -0.01, -4.27, 0.0, 4.36, 0.02, -4.36, -0.02, 4.38, -0.01, -4.38, 0.01, 4.36, 0.0, -4.36, -0.0, 4.35, -0.0, -4.35, 0.0, 4.35, -0.0, -4.35, -0.0, 4.35, 0.0, -4.35, -0.0, 4.36, 0.0, -4.35, 0.0, 4.34, 0.01, -4.34, -0.01, 4.23, -0.02, -3.86, 0.01, 0.0, -0.0, 0.0, -0.0, 0.0, -0.0, 0.0, 0.0, 0.0, 0.02, 0.0, -0.0, 0.0, -0.0, 0.0, -0.0, 0.0, -0.0, -0.01, 0.03, 0.0, 0.0, 0.0, -0.0, 0.0, -0.0, -0.01, -0.0, 0.0, 0.04, 0.0, -0.0, 0.0, -0.0, 0.0, -0.0, 0.0, -0.0, -0.01, -0.0, 0.0, -0.0, 0.0, -0.0, 0.0, -0.0, -0.0, -0.0, -0.0, 0.0], "structure": {"cell_A": [[0.0, 7.63, 0.0], [-7.639, 0.0, 0.0], [0.0, 0.0, 48.0]], "symbols": "Mn Se Mn Se Mn Se Mn Se Mn Se Mn Se Mn Se Mn Se Mn Se Mn Se Mn Se Mn Se Mn Se Mn Se Mn Se Mn Se Mn Se Mn Se Mn Se Mn Se Mn Se Mn Se Mn Se Mn Se Mn Se Mn Se Mn Se Mn Se Mn Se Mn Se Mn Se Mn Se Mn Se Mn Se Mn Se Mn Se Zr C Zr C Zr C Zr C Zr C Zr C Zr C Zr C Zr C Zr C Zr C Zr C Zr C Zr C Zr C Zr C Zr C Zr C Zr C Zr C Zr C Zr C Zr C Zr C Zr C", "substrate_atoms": 72, "positions_from_the_learned_potential_A": [[-3.82, 7.61, 7.13], [-1.91, 1.88, 6.91], [-3.82, 3.79, 7.13], [-1.91, 5.69, 6.91], [-1.91, 1.88, 9.66], [-3.82, 3.79, 9.77], [-1.91, 5.7, 9.66], [-3.82, 7.6, 9.77], [-3.82, 3.79, 12.48], [-1.91, 5.7, 12.48], [-3.82, 7.6, 12.48], [-1.91, 1.88, 12.48], [-1.91, 5.7, 15.18], [-3.82, 7.61, 15.18], [-1.91, 1.88, 15.18], [-3.82, 3.79, 15.18], [-3.82, 7.61, 17.87], [-1.91, 1.89, 17.87], [-3.82, 3.8, 17.87], [-1.91, 5.7, 17.87], [-1.91, 1.89, 20.57], [-3.82, 3.8, 20.57], [-1.91, 5.71, 20.57], [-3.82, 7.62, 20.57], [-3.82, 3.81, 23.27], [-1.91, 5.71, 23.27], [-3.82, 7.62, 23.27], [-1.91, 1.9, 23.27], [-1.97, 5.69, 26.02], [-3.82, 7.62, 26.0], [-1.93, 1.96, 26.02], [-3.82, 3.81, 26.03], [-3.82, 7.62, 28.63], [-1.82, 1.99, 28.83], [-7.63, 3.8, 28.63], [-2.0, 5.81, 28.84], [-0.0, 7.61, 7.13], [-5.73, 1.88, 6.91], [-0.0, 3.79, 7.13], [-5.73, 5.69, 6.91], [-5.73, 1.88, 9.66], [-0.0, 3.79, 9.77], [-5.73, 5.7, 9.66], [-0.0, 7.6, 9.77], [-7.64, 3.79, 12.48], [-5.73, 5.7, 12.48], [-7.64, 7.6, 12.48], [-5.73, 1.88, 12.48], [-5.73, 5.7, 15.18], [-7.64, 7.61, 15.18], [-5.73, 1.88, 15.18], [-7.64, 3.79, 15.18], [-7.64, 7.61, 17.87], [-5.73, 1.89, 17.87], [-7.64, 3.8, 17.87], [-5.73, 5.7, 17.87], [-5.73, 1.89, 20.57], [-7.64, 3.8, 20.57], [-5.73, 5.71, 20.57], [-7.64, 7.62, 20.57], [-7.64, 3.81, 23.27], [-5.73, 5.71, 23.27], [-7.64, 7.62, 23.27], [-5.73, 1.9, 23.27], [-5.71, 5.66, 26.02], [-0.0, 7.62, 25.97], [-5.67, 1.92, 26.02], [-7.64, 3.81, 26.0], [-0.0, 7.62, 28.52], [-5.64, 1.8, 28.83], [-3.82, 3.81, 29.42], [-5.82, 5.62, 28.84], [-7.64, 0.0, 41.02], [-5.34, 6.87, 41.09], [-5.34, 6.87, 38.76], [-7.64, 0.0, 38.8], [-7.64, 0.0, 36.46], [-5.34, 6.87, 36.46], [-5.33, 6.87, 34.16], [-7.64, 0.0, 34.14], [-0.0, 0.0, 31.98], [-5.32, 6.93, 31.89], [-4.58, 1.53, 41.02], [-2.29, 0.76, 41.09], [-2.29, 0.77, 38.76], [-4.58, 1.53, 38.8], [-4.58, 1.53, 36.46], [-2.29, 0.77, 36.46], [-2.31, 0.77, 34.16], [-4.59, 1.55, 34.11], [-4.63, 1.49, 31.86], [-2.3, 0.7, 31.89], [-6.11, 4.58, 41.02], [-3.82, 3.81, 41.09], [-3.82, 3.82, 38.76], [-6.11, 4.58, 38.8], [-6.11, 4.58, 36.46], [-3.82, 3.82, 36.46], [-3.82, 3.82, 34.1], [-6.09, 4.58, 34.11], [-6.15, 4.63, 31.86], [-3.81, 3.81, 31.7], [-3.06, 6.11, 41.02], [-0.76, 5.34, 41.09], [-0.76, 5.35, 38.76], [-3.05, 6.1, 38.8], [-3.05, 6.11, 36.46], [-0.76, 5.34, 36.46], [-0.77, 5.33, 34.16], [-3.05, 6.09, 34.11], [-3.01, 6.15, 31.87], [-0.7, 5.33, 31.89], [-1.53, 3.05, 41.02], [-6.87, 2.29, 41.09], [-6.87, 2.29, 38.76], [-1.53, 3.05, 38.8], [-1.52, 3.05, 36.46], [-6.87, 2.29, 36.46], [-6.87, 2.31, 34.16], [-1.55, 3.05, 34.11], [-1.49, 3.01, 31.87], [-6.93, 2.31, 31.89]], "relaxed_positions_A": [[-3.82, 7.61, 7.13], [-1.91, 1.88, 6.91], [-3.82, 3.79, 7.13], [-1.91, 5.69, 6.91], [-1.91, 1.88, 9.66], [-3.82, 3.79, 9.77], [-1.91, 5.7, 9.66], [-3.82, 7.6, 9.77], [-3.82, 3.79, 12.48], [-1.91, 5.7, 12.48], [-3.82, 7.6, 12.48], [-1.91, 1.88, 12.48], [-1.91, 5.7, 15.18], [-3.82, 7.61, 15.18], [-1.91, 1.88, 15.18], [-3.82, 3.79, 15.18], [-3.82, 7.61, 17.87], [-1.91, 1.89, 17.87], [-3.82, 3.8, 17.87], [-1.91, 5.7, 17.87], [-1.91, 1.89, 20.57], [-3.82, 3.8, 20.57], [-1.91, 5.71, 20.57], [-3.82, 7.62, 20.57], [-3.82, 3.81, 23.27], [-1.91, 5.71, 23.27], [-3.82, 7.62, 23.27], [-1.91, 1.9, 23.27], [-1.96, 5.67, 26.04], [-3.81, 7.61, 25.98], [-1.94, 1.94, 26.06], [-3.82, 3.8, 25.97], [-3.81, 7.65, 28.59], [-1.78, 2.01, 28.82], [-7.64, 3.84, 28.6], [-2.02, 5.83, 28.81], [-0.0, 7.61, 7.13], [-5.73, 1.88, 6.91], [-0.0, 3.79, 7.13], [-5.73, 5.69, 6.91], [-5.73, 1.88, 9.66], [-0.0, 3.79, 9.77], [-5.73, 5.7, 9.66], [-0.0, 7.6, 9.77], [-7.64, 3.79, 12.48], [-5.73, 5.7, 12.48], [-7.64, 7.6, 12.48], [-5.73, 1.88, 12.48], [-5.73, 5.7, 15.18], [-7.64, 7.61, 15.18], [-5.73, 1.88, 15.18], [-7.64, 3.79, 15.18], [-7.64, 7.61, 17.87], [-5.73, 1.89, 17.87], [-7.64, 3.8, 17.87], [-5.73, 5.7, 17.87], [-5.73, 1.89, 20.57], [-7.64, 3.8, 20.57], [-5.73, 5.71, 20.57], [-7.64, 7.62, 20.57], [-7.64, 3.81, 23.27], [-5.73, 5.71, 23.27], [-7.64, 7.62, 23.27], [-5.73, 1.9, 23.27], [-5.71, 5.64, 26.06], [0.0, 7.62, 25.97], [-5.66, 1.91, 26.07], [-7.64, 3.8, 25.98], [0.0, 7.65, 28.49], [-5.62, 1.8, 28.82], [-3.82, 3.83, 29.55], [-5.84, 5.63, 28.81], [-7.64, 0.0, 40.98], [-5.35, 6.87, 41.05], [-5.35, 6.87, 38.72], [-7.64, 0.0, 38.75], [-7.64, 0.0, 36.42], [-5.35, 6.87, 36.42], [-5.34, 6.86, 34.1], [-7.64, 0.0, 34.08], [0.0, 0.0, 31.89], [-5.33, 6.93, 31.85], [-4.59, 1.53, 40.98], [-2.29, 0.76, 41.05], [-2.29, 0.77, 38.72], [-4.59, 1.53, 38.75], [-4.58, 1.53, 36.42], [-2.29, 0.77, 36.42], [-2.3, 0.78, 34.1], [-4.58, 1.55, 34.07], [-4.61, 1.48, 31.8], [-2.31, 0.71, 31.85], [-6.11, 4.58, 40.98], [-3.82, 3.81, 41.05], [-3.82, 3.82, 38.72], [-6.11, 4.58, 38.75], [-6.11, 4.58, 36.42], [-3.82, 3.82, 36.42], [-3.82, 3.82, 34.07], [-6.09, 4.58, 34.07], [-6.15, 4.61, 31.8], [-3.82, 3.82, 31.66], [-3.06, 6.11, 40.98], [-0.76, 5.34, 41.05], [-0.76, 5.35, 38.72], [-3.06, 6.1, 38.75], [-3.05, 6.11, 36.42], [-0.76, 5.34, 36.42], [-0.78, 5.33, 34.1], [-3.05, 6.08, 34.07], [-3.03, 6.15, 31.8], [-0.7, 5.32, 31.85], [-1.53, 3.05, 40.98], [-6.87, 2.29, 41.05], [-6.88, 2.29, 38.72], [-1.53, 3.05, 38.75], [-1.53, 3.05, 36.42], [-6.87, 2.29, 36.42], [-6.86, 2.3, 34.1], [-1.55, 3.05, 34.07], [-1.48, 3.03, 31.8], [-6.93, 2.31, 31.85]], "largest_force_eV_per_A": 0.058}, "notes_on_the_results": {"known_limit": "Against measurements of liquid metals on crystals with a gap, this method's works of separation did worse than predicting no change. They are those of ideal, clean faces, and can be many times the measured ones, above all on diamond, SiC and nitrides. Our DFT code often warns that a k-mesh, which is shifted off Γ, lacks the crystal's symmetry. For 107 bulk crystals with that warning, the HSE06 gaps were within 0.1 eV of VASP's. Its effect on the slabs is untested. "}, "run_times": ["structure search with the learned potential PET-MAD and D3 (122 atoms): 151 s on 16 vCPUs (AMD EPYC).", "r²SCAN+rVV10 potentials and edges of a bulk crystal in our DFT code (4 atoms): 10 s on 16 vCPUs (AMD EPYC).", "HSE06 band edges of a bulk crystal in our DFT code (4 atoms): 18 s on 16 vCPUs (AMD EPYC).", "r²SCAN+rVV10 relaxation of a slab in our DFT code, 3 runs (50 to 122 atoms): 39 to 564 s each on 16 vCPUs (AMD EPYC).", "r²SCAN+rVV10 single point of a slab in our DFT code (122 atoms): 256 s on 60 vCPUs (AMD EPYC).", "r²SCAN+rVV10 single point of a slab in our DFT code, 2 runs (50 to 72 atoms): 21 to 153 s each on 16 vCPUs (AMD EPYC)."]}